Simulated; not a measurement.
{"material": "P-3m1 GeSb₄Te₇(0001) on C2/c Ta₂O₅(100)", "family": "junctions of semiconductors and insulators", "design": {"substrate": "Ta2O5", "film": "GeSb4Te7", "fit": 1}, "method": "Our DFT code. r²SCAN+rVV10 with PAW at 480 eV and a dipole correction, on two stoichiometric slabs that meet at one interface, in vacuum. A metal's slab is about 12 Å thick, and another's about 18 to 22 Å, or less in the densest crystals. The learned potential PET-MAD, with D3, thins the strained film, relaxes each slab's far face, and searches the placings of a few stored endings. It moves a magnetic metal, and some other magnets, only as a whole, and those thin as a usual metal does. For up to three pairs of endings, DFT then relaxes up to 6 Å on each side of the interface, with the rest of the film rigid, and the same atoms of each slab alone. The values are those of the pair with the highest work of separation less the cost of its two cuts, which is the potential's less what the bare slabs gain in DFT. Band edges are the unstrained bulk crystals' in HSE06, plus spin–orbit shifts from r²SCAN in VASP where an element is as heavy as Cu (in a magnet, only with Se, Br, Te or I). They are lined up by the atoms' potentials in each slab's middle, and followed to the interface along any field there. Where a metal's carriers enter r²SCAN's own bands, they are read just behind the relaxed atoms. The crystals were relaxed once beforehand in VASP's r²SCAN+rVV10, and PET-MAD ranked their faces.", "check_against_measurements": {"summary": "The valence offsets were compared with published measurements on 103 pairs, whatever face was measured, and the conduction offsets on 40, many of them derived from measured gaps. They were 0.91 and 0.93 eV off (root mean square). Half of the valence offsets were within 0.38 eV, but 19 missed by over 1 eV, and the worst by 3.9 eV. Sorted afterwards, those with a face that is said to be made neutral by a partly filled plane, or with a warning of a field, did no better than predicting no change, and those with a gap of over 6 eV were about 1.2 eV off. The work and the dipole are unchecked. About a fifth of the library was added after this comparison: most of its magnets, ordered alloys and semimetals, every crystal of over 24 atoms, and those with Pr, Nd or a noble gas.", "properties": {"valence offset": {"bar": "missed, with a mean error in a change of 0.92 eV, against a bar of 0.35 and 1.76 for predicting no change", "least_change_taken_as_resolved": "0.95 eV"}, "conduction offset": {"bar": "missed, with a mean error in a change of 0.70 eV, against a bar of 0.35 and 1.42 for predicting no change", "least_change_taken_as_resolved": "0.95 eV"}}}, "known_limit": "Our DFT code often warns that a k-mesh, which is shifted off Γ, lacks the crystal's symmetry. For 107 bulk crystals with that warning, the HSE06 gaps were within 0.1 eV of VASP's. Its effect on the slabs is untested.", "no_result": "The band edges of bulk GeSb₄Te₇ couldn't be calculated, so no DFT was run on the interface. The electrons did not reach self-consistency.", "run_times": ["r²SCAN+rVV10 potentials and edges of a bulk crystal in our DFT code, 2 runs (12 to 14 atoms): 9 to 17 s each on 16 vCPUs (AMD EPYC, Intel Xeon).", "HSE06 band edges of a bulk crystal in our DFT code, 2 runs (12 to 14 atoms): 10 to 36 s each on 16 vCPUs (AMD EPYC).", "structure search with the learned potential PET-MAD and D3 (252 atoms): 581 s on 16 vCPUs (Intel Xeon)."]}